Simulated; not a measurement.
{"formula": "CuIr2O6", "space_group": "P4_2/mnm", "property": "plasma frequency and Fermi velocity", "method": {"name": "r²SCAN+U (U = 3 eV on Cu)", "program": "The DFT code and BoltzTraP2 26.3.1", "known_error": "In our tests on 28 metals, its plasma frequencies missed the measured ones by 13% in the median and were mostly too high, most of all in the magnets Fe and FeSn, at 1.7 and 2.6 times the measured."}, "notes": ["BoltzTraP2 interpolated the bands from 957 irreducible k-points. The sums over the Fermi surface are at 300 K, without spin–orbit coupling. The plasma frequency is Drude's, unscreened. All electrons are taken to have one mean free path λ, which isn't calculated. Correlations that make electrons heavier are left out.", "These figures depend on the U, and this method can leave a real Mott insulator metallic.", "These are the figures of the magnetic order that is given, and can change much with that order.", "The remaining notes are on the crystal's structure and ground state.", "r²SCAN+U can choose the wrong magnetic order, or give one to a crystal that really has none."], "caution": "The crystal's structure or ground state is in some doubt; see the notes after the results.", "structure": {"cell": {"a": 4.461, "c": 9.385}, "sites": [["Cu", "2a", 0, 0, 0], ["Ir", "4e", 0, 0, 0.3324], ["O", "4f", 0.3088, 0.3088, 0], ["O", "8j", 0.3025, 0.3025, 0.3292]], "relaxed_in": "r²SCAN+U (U = 3 eV on Cu)", "starting_structure": "a guess, made by putting other elements into another crystal's structure, and relaxing or resizing it with learned potentials"}, "values": {"plasma_frequency_eV": 1.42, "rms_fermi_velocity_1e5_m_per_s": 1.61, "resistivity_times_mean_free_path_1e-16_ohm_m2": 44.8, "lowest_plasma_frequency_eV": 0.91, "highest_plasma_frequency_eV": 1.62, "resistivity_times_mean_free_path_along_best_axis_1e-16_ohm_m2": 35.8, "resistivity_times_mean_free_path_along_worst_axis_1e-16_ohm_m2": 89.8}, "ground_state": {"method": "r²SCAN+U", "program": "dft", "energy_above_hull_meV_per_atom": 0, "magnetic_order": "antiferromagnetic"}, "notes_on_the_results": {"notes": ["The plasma frequency is 1.62 eV in the ab plane and 0.91 along c, with a root mean square of 1.42.", "The resistivity times λ is 35.8 × 10⁻¹⁶ Ω m² in the ab plane and 89.8 along c, with a harmonic mean of 44.8.", "The remaining notes are on the crystal's structure and ground state.", "The crystal comes out as a metal with its U, which suits insulators: a U favours moments, and an order of charges or orbitals that would open a gap can be missed."]}, "run_times": {"this_property": ["r²SCAN+U single point with band energies, 17 runs (36 atoms, 243 k-points, spin-polarised): from 54 s (bands at 30 k-points) to 3.2 min (bands at 194 k-points) on 16 vCPUs (AMD EPYC), summing to 42 min.", "BoltzTraP2, band interpolation and Boltzmann transport, 5 runs (36 atoms, 26 bands): from 4 s (30 irreducible k-points) to 15 s (957 irreducible k-points) on 4 vCPUs (AMD EPYC), summing to 37 s.", "Together these used 11 vCPU-hours."]}}